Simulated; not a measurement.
{"series": "Competing phases: perovskite CaTiO₃ with 4 La for Ca in 8 formula units, made neutral, with its cations in a quasi-random order, stress-free", "what_changes": "what makes it neutral", "about": "These values are gathered from the members' own records, and the series may have further members that aren't given here. A pair of members is compared in the methods that have both. The methods disagree on it if two put it in opposite orders, each by more than any stated margin, and it's otherwise too close to tell if one is within that margin. Signs are counted likewise. A percentage is null where the mean size is within the margin. Agreement between methods doesn't show that they're right.", "quantities": [{"quantity": "its energy over the compounds into which it could split, in meV per formula unit", "methods_and_checks": ["DFT in VASP at 0 K, in small ordered cells, from structures that the learned potential PET-MAD proposed. Each functional has its own relaxations, but for HSE06, which is on the r²SCAN+rVV10 structures. For such cells it has no check against measurements. A doped cell is one arrangement in one shape of cell, either of which can decide the sign of a change."], "members": [{"member": "4 Al for Ti", "note": "As the cell repeats, its added La and Al atoms form an endless network of sites under 4 Å apart. ", "r²SCAN+rVV10": 82.5, "PBEsol": 65.2, "LDA": 78.0, "HSE06": 68.8}, {"member": "4 Ga for Ti", "note": "As the cell repeats, its added La and Ga atoms form an endless network of sites under 4 Å apart. ", "r²SCAN+rVV10": 40.9, "PBEsol": 23.5, "LDA": 34.2, "HSE06": 21.8}, {"member": "4 Sc for Ti", "note": "As the cell repeats, its added La and Sc atoms form an endless network of sites under 4 Å apart. ", "r²SCAN+rVV10": 76.2, "PBEsol": 62.4, "LDA": 75.0, "HSE06": 67.1}], "agreement": {"margin": 1.5, "all methods": {"on_each_member's_sign": {"agree": 3, "disagree": 0}, "on_each_pair's_order": {"agree": 3, "disagree": 0}}, "PBEsol against r²SCAN+rVV10": {"on_each_member's_sign": {"agree": 3, "disagree": 0}, "on_each_pair's_order": {"agree": 3, "disagree": 0}, "mean_difference": -16.2, "mean_absolute_difference_as_percent_of_the_mean_size": 24.3, "mean_absolute_difference_in_changes_between_members_as_percent_of_their_mean_size": 8.7}, "LDA against r²SCAN+rVV10": {"on_each_member's_sign": {"agree": 3, "disagree": 0}, "on_each_pair's_order": {"agree": 3, "disagree": 0}, "mean_difference": -4.13, "mean_absolute_difference_as_percent_of_the_mean_size": 6.2, "mean_absolute_difference_in_changes_between_members_as_percent_of_their_mean_size": 13.2}, "HSE06 against r²SCAN+rVV10": {"on_each_member's_sign": {"agree": 3, "disagree": 0}, "on_each_pair's_order": {"agree": 3, "disagree": 0}, "mean_difference": -14.0, "mean_absolute_difference_as_percent_of_the_mean_size": 21.0, "mean_absolute_difference_in_changes_between_members_as_percent_of_their_mean_size": 24.0}}}]}